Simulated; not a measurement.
{"formula": "K2ZrNb6Cl18", "space_group": "R-3", "property": "Bader charges", "method": {"name": "r²SCAN, with Bader's analysis of the density", "program": "our DFT code", "known_error": "In our tests on over 100 crystals, our DFT code's and VASP's mean charges of an element differed by 0.01 e in the median, and by about 0.3 e at most, in perchlorates, where our DFT code's match a calculation with all the electrons."}, "notes": ["Sites are numbered by element in the order of the structure's list, and are given only where an element's atoms differ by 0.05 e or more.", "A Bader charge is not an oxidation state: in a salt it's usually smaller, and in an alloy it also counts how the atoms share the space.", "Our own script averages the atoms' charges, and gives any maximum of the density on a bond between two like atoms of a non-metal or metalloid to those atoms.", "The remaining notes are on the crystal's structure and ground state.", "r²SCAN can choose the wrong magnetic order, or give one to a crystal that really has none."], "caution": "The crystal's structure or ground state is in some doubt; see the notes after the results.", "structure": {"cell": {"a": 9.321, "c": 25.362}, "sites": [["K", "6c", 0, 0, 0.2791], ["Zr", "3a", 0, 0, 0], ["Nb", "18f", 0.0451, 0.2012, 0.5447], ["Cl", "18f", 0.0299, 0.2377, 0.9415], ["Cl", "18f", 0.047, 0.2434, 0.1681], ["Cl", "18f", 0.0517, 0.2329, 0.389]], "relaxed_in": "r²SCAN", "starting_structure": "a guess, made by putting other elements into another crystal's structure, and relaxing or resizing it with learned potentials"}, "values": {"mean_charges_e": {"K": 0.9, "Zr": 2.13, "Nb": 1.32, "Cl": -0.66}, "charges_of_unlike_sites_e": {"Cl1": -0.71, "Cl2": -0.62, "Cl3": -0.66}, "mean_basin_volumes_Å3": {"K": 23.0, "Zr": 14.0, "Nb": 14.1, "Cl": 27.3}}, "ground_state": {"method": "r²SCAN", "program": "our DFT code", "energy_above_hull_meV_per_atom": 31, "magnetic_order": "ferromagnetic"}, "notes_on_the_results": {"notes": ["The remaining notes are on the crystal's structure and ground state.", "A distortion to a lower symmetry strains the crystal by up to 0.3% and shifts atoms by up to 0.04 Å, which is averaged out in the structure that is given.", "Without a U, the gap in r²SCAN of a compound with moments on an open d shell can be several times too narrow."]}, "run_times": {"this_property": ["Our DFT code, r²SCAN single point with Bader charges (27 atoms, 168 k-points, spin-polarised): 6.8 min on 16 vCPUs (Intel Xeon)."]}}